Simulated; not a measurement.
{"formula": "Au(HF2)F4", "space_group": "C2", "property": "Bader charges", "method": {"name": "r²SCAN+rVV10, with Bader's analysis of the density", "program": "our DFT code", "known_error": "In our tests on over 100 crystals, our DFT code's and VASP's mean charges of an element differed by 0.01 e in the median, and by about 0.3 e at most, in perchlorates, where our DFT code's match a calculation with all the electrons."}, "notes": ["Sites are numbered by element in the order of the structure's list, and are given only where an element's atoms differ by 0.05 e or more.", "A Bader charge is not an oxidation state: in a salt it's usually smaller, and in an alloy it also counts how the atoms share the space.", "Our own script averages the atoms' charges, and gives any maximum of the density on a bond between two like atoms of a non-metal or metalloid to those atoms.", "The values leave out spin–orbit coupling.", "The remaining notes are on the crystal's structure and ground state.", "In our tests on compounds of Rh, Ir, Pd, Pt or Au with oxygen or a halogen, the gap in r²SCAN+rVV10 was typically 30 to 50% narrower than HSE06's, which may itself be too wide."], "structure": {"cell": {"a": 4.875, "b": 8.382, "c": 4.59, "beta": 96.66}, "sites": [["Au", "2a", 0, 0, 0], ["H", "2b", 0, 0.8367, 0.5], ["F", "4c", 0.1216, 0.8353, 0.7311], ["F", "4c", 0.1269, 0.1582, 0.7616], ["F", "4c", 0.157, 0.4975, 0.7551]], "relaxed_in": "r²SCAN+rVV10", "starting_structure": "a guess, made by putting other elements into another crystal's structure, and relaxing or resizing it with learned potentials"}, "values": {"mean_charges_e": {"Au": 2.2, "H": 0.75, "F": -0.49}, "charges_of_unlike_sites_e": {"F1": -0.57, "F2": -0.42, "F3": -0.48}, "mean_basin_volumes_Å3": {"Au": 11.4, "H": 0.8, "F": 13.5}}, "ground_state": {"method": "r²SCAN+rVV10", "program": "our DFT code", "energy_above_hull_meV_per_atom": 0, "magnetic_order": "none"}, "notes_on_the_results": {"notes": ["The remaining notes are on the crystal's structure and ground state.", "The crystal's relaxation began in space group P1 with 8 atoms in the primitive cell, and ended within 0.03 Å of the higher symmetry of space group C2."]}, "run_times": {"this_property": ["Our DFT code, r²SCAN+rVV10 single point with Bader charges (8 atoms, 448 k-points): 19 s on 16 vCPUs (Intel Xeon)."]}}